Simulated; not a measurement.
{"property": "ideal tensile strength", "host": "WSe2", "host_structure": "2H", "load": "tension along [0 0 0 1]", "series": ["Ideal strengths of 2H-WSe2", "The ideal strength of 2H crystals in tension along [0 0 0 1]"], "definition": "The crystal is stretched along [0 0 0 1], which is z, with its atoms and the other five stresses relaxed. The x axis is along [2 -1 -1 0]. The ideal strength is the first peak of the true stress against the engineering strain, along a path that keeps the cell's periodicity and the symmetry that the load leaves. It is an upper bound for a crystal with no defects, and real ones usually fail far below it.", "method": "r²SCAN+rVV10, rev-vdW-DF2 and optB88-vdW each relaxed the crystal and followed its own path, in VASP 6.6.1 (a patched build), in a cell of 6 atoms with 1,024 k-points and Gaussian smearing of 0.1 eV. All values are from plane waves to 600 eV and the PAW datasets W_sv_GW and Se_GW (but Se_sv_GW in rev-vdW-DF2 and Se_sv_GW in optB88-vdW). Stresses were corrected for the basis's Pulay stress. An optimiser of ours relaxed whatever the load's symmetry leaves free, until what was left should change the stress by about 1% or 0.02 GPa, though a point, even the peak, can be some 6% high where the crystal is about to give way. The highest point was then nudged, within that symmetry, and relaxed again more tightly. A fall of under 2% or 0.03 GPa isn't counted as a peak. The peak is the highest calculated point, so its strain can be off by half a step, and its stress can be about 2% low. The runs had no spin. r²SCAN+rVV10's path was tested near its highest stress, and further back if it was unstable there. The test took the phonons by finite displacements (Phonopy), at the 4 wavevectors of a supercell of 24 atoms with 72 k-points, and long waves in every direction from the elastic constants under that stress. It misses instabilities at other wavevectors, and any that has healed by that strain. Wavevectors are in the conventional cell's reciprocal vectors. Gaps are those on the k-mesh. There is no spin–orbit coupling, zero-point motion or temperature.", "known_errors": "On the cases calculated so far, the main method missed its check against published measurements, most of them taken from abstracts or at second hand: the limit in tension should be at least the strength of the best whiskers, nanowires and sheets, and was 2.4 times that at the median of 31 axes. But it was over 10% below in 5, mostly fcc metals along [1 1 0], whose measurements are themselves doubtful. Over all, the order was right in 84% of the pairs whose measurements differ by over 30%. In a sample of cases, a finer k-mesh with less smearing moved most peaks by under 1%, but several metals' by up to 7%. Where a curve pauses, the mesh can also decide whether that pause counts as the first peak, and so change the value severalfold. Single points in a second code, our DFT code, on the same structures gave most peak stresses within 2%, and all over 1 GPa within 6%. ", "peak_stress_GPa": {"r2SCAN+rVV10": 1.71, "rev-vdW-DF2": 1.53, "optB88-vdW": 1.59}, "agreement": "The methods span 0.18 GPa, or 11% of their mean size.", "strain_at_the_peak_percent": {"r2SCAN+rVV10": 8.8, "rev-vdW-DF2": 11.9, "optB88-vdW": 10.0}, "how_the_path_ends": {"r2SCAN+rVV10, rev-vdW-DF2 and optB88-vdW": "The stress passes through a smooth peak."}, "earlier_instability": "In r²SCAN+rVV10 no tested phonon or long wave is clearly unstable at a strain of 8.8%, where the stress is 100% of its highest.", "peak_stress_over_modulus_under_this_load_r2SCAN+rVV10": 0.036, "unstrained_crystal": {"space_group": "P6_3/mmc (194)", "conventional_cell_to_which_the_indices_refer": {"r2SCAN+rVV10": {"a_ang": 3.301, "c_ang": 13.171, "gamma": 120.0}, "rev-vdW-DF2": {"a_ang": 3.304, "c_ang": 13.23, "gamma": 120.0}, "optB88-vdW": {"a_ang": 3.328, "c_ang": 13.314, "gamma": 120.0}}, "modulus_under_this_load_from_the_elastic_constants_r2SCAN+rVV10_GPa": 47, "the_same_from_a_parabola_through_the_path's_first_three_points_r2SCAN+rVV10_GPa": 48, "structure_r2SCAN+rVV10": {"cell_ang": [[3.301, 0.0, 0.0], [-1.651, 2.859, 0.0], [0.0, 0.0, 13.171]], "atoms_ang": ["W 0.000 1.906 3.293", "W 1.651 0.953 9.878", "Se 0.000 1.906 8.212", "Se 1.651 0.953 1.627", "Se 1.651 0.953 4.959", "Se 0.000 1.906 11.544"]}}, "path_r2SCAN+rVV10": {"columns": ["strain_percent", "stress_GPa", "energy_meV_per_atom", "volume_change_percent", "strain_along_x_percent", "strain_along_y_percent", "the_W–Se_bond_that_stretches_most_ang", "space_between_layers_ang", "gap_eV"], "rows": ["0.0 | -0.01 | 0.0 | 0.0 | 0.0 | 0.0 | 2.531 | 3.254 | 1.13", "1.0 | 0.43 | 0.3 | 0.9 | 0.0 | 0.0 | 2.532 | 3.316 | 1.18", "2.5 | 0.9 | 1.6 | 2.3 | -0.1 | -0.1 | 2.532 | 3.412 | 1.25", "5.0 | 1.36 | 5.4 | 4.7 | -0.1 | -0.1 | 2.533 | 3.573 | 1.36", "7.5 | 1.62 | 10.3 | 7.2 | -0.2 | -0.2 | 2.533 | 3.736 | 1.46", "8.8 | 1.71 | 13.0 | 8.4 | -0.2 | -0.2 | 2.533 | 3.818 | 1.51", "9.4 | 1.7 | 14.4 | 9.0 | -0.2 | -0.2 | 2.533 | 3.859 | 1.53"]}, "tests_of_stability_r2SCAN+rVV10": {"columns": ["strain_percent", "lowest_phonon", "stiffness_of_the_softest_long_wave_GPa"], "rows": ["8.8 | 0.26 THz at Γ | 2.6"]}, "path_rev-vdW-DF2_strain_percent_and_stress_GPa": "0.0 -0.01; 1.0 0.36; 2.5 0.78; 5.0 1.22; 7.5 1.46; 10.0 1.49; 11.4 1.5; 11.9 1.53; 12.5 1.51; 12.8 1.48; 13.1 1.46; 13.8 1.43; 15.0 1.42", "path_optB88-vdW_strain_percent_and_stress_GPa": "0.0 0.0; 1.0 0.39; 2.5 0.81; 5.0 1.26; 7.5 1.49; 8.8 1.55; 10.0 1.59; 12.5 1.55; 15.0 1.5", "at_the_highest_stress_r2SCAN+rVV10": {"space_group": "P6_3/mmc (194)", "stresses_xx_yy_zz_yz_xz_xy_GPa_tension_positive": [0.0, 0.0, 1.71, 0.0, 0.0, 0.0], "bonds_in_the_cell_with_their_lengths_unstrained_and_here_ang": ["12 W–Se: 2.53 to 2.53"], "structure": {"cell_ang": [[3.296, 0.0, 0.0], [-1.648, 2.854, 0.0], [0.0, 0.0, 14.323]], "atoms_ang": ["W 0.000 1.903 3.581", "W 1.648 0.951 10.743", "Se 0.000 1.903 9.070", "Se 1.648 0.951 1.909", "Se 1.648 0.951 5.253", "Se 0.000 1.903 12.415"]}}, "run_times": ["r²SCAN+rVV10 relaxation of the crystal, in VASP (6 atoms): 1,107 s on 16 vCPUs (AMD EPYC).", "r²SCAN+rVV10 relaxations along the path, in VASP, 2 runs (6 atoms): 565 to 1,293 s each on 16 vCPUs (AMD EPYC, Intel Xeon).", "r²SCAN+rVV10 phonons and stiffness of the unstrained crystal, in VASP (24 atoms): 2,161 s on 32 vCPUs (AMD EPYC).", "r²SCAN+rVV10 phonons and stiffness of the strained crystal, in VASP (24 atoms): 2,956 s on 32 vCPUs (AMD EPYC).", "rev-vdW-DF2 relaxation of the crystal, in VASP (6 atoms): 1,249 s on 16 vCPUs (AMD EPYC).", "rev-vdW-DF2 relaxations along the path, in VASP, 5 runs (6 atoms): 1,309 to 1,879 s each on 16 vCPUs (AMD EPYC).", "optB88-vdW relaxation of the crystal, in VASP (6 atoms): 1,380 s on 16 vCPUs (Intel Xeon).", "optB88-vdW relaxations along the path, in VASP, 4 runs (6 atoms): 932 to 1,665 s each on 16 vCPUs (AMD EPYC, Intel Xeon)."]}